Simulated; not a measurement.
{"material": "P-1 HfZrO₄(101) [baddeleyite (-101)] on Pnna BiTaO₄(110)", "family": "junctions of semiconductors and insulators", "design": {"substrate": "BiTaO4", "film": "HfZrO4", "fit": 1}, "method": "One abrupt interface between two stoichiometric slabs in vacuum, at 0 K, with the film strained to the substrate. Indices are on the axes of each space group's standard setting. Each crystal was relaxed beforehand in r²SCAN+rVV10 in VASP. The learned potential PET-MAD ranked its faces and endings, and with D3 chose the arrangement, and but for magnetic metals and some other magnets set the film's thinning and inner displacements and each slab's far face, which DFT holds as they are. r²SCAN+rVV10 in our DFT code (PAW, 480 eV, dipole correction) relaxed up to 6 Å on each side of the interface, and the same atoms of each slab alone, for up to three pairs of endings. The values are those of the pair with the highest work of separation less the cost of its two cuts, which is the potential's less what the bare slabs gain in DFT. Band edges are those of the unstrained bulk crystals in HSE06, plus any spin–orbit shift from r²SCAN in VASP, lined up by the atoms' potentials in each slab's middle, and followed to the interface along any field there.", "check_against_measurements": {"summary": "The valence offsets were compared with published measurements on 103 pairs, whatever face was measured, and the conduction offsets on 40, many of them derived from measured gaps. They were 0.91 and 0.93 eV off (root mean square). Half of the valence offsets were within 0.38 eV, but 19 missed by over 1 eV, and the worst by 3.9 eV. Sorted afterwards, those with a face that is said to be made neutral by a partly filled plane, or with a warning of a field, did no better than predicting no change, and those with a gap of over 6 eV were about 1.2 eV off. The work and the dipole are unchecked. About a fifth of the library was added after this comparison: most of its magnets, ordered alloys and semimetals, every crystal of over 24 atoms, and those with Pr, Nd or a noble gas.", "properties": {"valence offset": {"bar": "missed, with a mean error in a change of 0.92 eV, against a bar of 0.35 and 1.76 for predicting no change", "least_change_taken_as_resolved": "0.95 eV"}, "conduction offset": {"bar": "missed, with a mean error in a change of 0.70 eV, against a bar of 0.35 and 1.42 for predicting no change", "least_change_taken_as_resolved": "0.95 eV"}}}, "warnings": ["Under this face, HfZrO₄'s ordered cell has planes with unlike shares of Hf and Zr, where a random alloy's are alike. So its bare levels and the values belong to this ordering and ending, and needn't be the alloy's.", "HfZrO₄ is a small ordered cell, which stands for a crystal whose mixed atoms are usually disordered. Its gap and band edges may differ from a random one's by a few tenths of an eV.", "Nothing tests how far the two crystals would react in time, or whether this interface could be grown. Other faces, endings or oxygen contents can give very different values."], "caution": "Some of these results are doubtful; see the notes after them.", "substrate": {"formula": "BiTaO4", "space_group": "Pnna", "lattice_lengths_A": [5.634, 11.756, 4.963], "face": "(110)", "cells_in_the_ending": 1, "outer_planes_before_relaxing": "O, O at 0.3 Å, TaO at 1.0 Å, O at 1.2 Å (the cut goes through a plane of O₂, and leaves it partly filled, with O)", "on_the_relaxed_bare_face": "each element's outermost atom lies at a depth of 0.0 Å for O, 1.0 Å for Ta and 1.2 Å for Bi", "hse06_gap_eV": 4.21, "r2scan_rvv10_gap_without_spin_orbit_coupling_eV": 3.47, "spin_orbit_coupling_included": true, "bare_ionisation_energy_eV": 7.6, "bare_electron_affinity_eV": 3.38}, "film": {"formula": "HfZrO4", "space_group": "P-1", "lattice_lengths_A": [5.118, 5.194, 5.295], "face": "(101)", "cells_in_the_ending": 1, "outer_planes_before_relaxing": "O, HfO at 0.7 Å, HfO at 1.1 Å, O₂ at 1.9 Å (the cut goes through a plane of O₂, and leaves it partly filled, with O)", "on_the_relaxed_bare_face": "each element's outermost atom lies at a depth of 0.0 Å for O, 0.9 Å for Hf and 2.6 Å for Zr", "note": "The lattice lengths are the unstrained crystal's, and the bare levels the strained film's.", "hse06_gap_eV": 5.37, "r2scan_rvv10_gap_without_spin_orbit_coupling_eV": 4.29, "spin_orbit_coupling_included": true, "bare_ionisation_energy_eV": 7.57, "bare_electron_affinity_eV": 2.2}, "fit": "2 cells of HfZrO₄(101) on 1 of BiTaO₄(110), with [010] along [001], in 64.7 Å² and 216 atoms; the film is strained by −3.3% and −4.4% in the plane and +4.9% along its normal", "values": {"valence_offset_eV": -0.0, "conduction_offset_eV": 1.15, "work_of_separation_J_per_m2": 1.65, "shortest_distance_across_A": 2.01, "interface_dipole_eV": -0.03, "alignment": "between types I and II, as the two valence edges are nearly level"}, "standard_errors": {"work_of_separation_J_per_m2": 0.13, "valence_offset_eV": 0.12, "conduction_offset_eV": 0.12, "interface_dipole_eV": 0.13}, "definitions": {"valence_offset_eV": "The film's valence edge less the substrate's.", "conduction_offset_eV": "The film's conduction edge less the substrate's.", "work_of_separation_J_per_m2": "The energy to part the interface into two relaxed slabs, with the film still strained.", "shortest_distance_across_A": "The shortest distance between an atom of the substrate and one of the film.", "interface_dipole_eV": "How far joining raises the film's levels against the substrate's, from where a common vacuum level puts them.", "standard_errors": "Rough allowances for tied endings, a field in a slab, charge in r²SCAN's bands or a semimetal's gap on the k-mesh. They aren't statistical, and leave out the method's own error."}, "search": ["the learned potential PET-MAD, with D3's dispersion, relaxed 128 placings of 4 pairs of endings, and has a work of separation of 1.69 J/m² for this one", "BiTaO₄ ends, before relaxing and in one cell of its face, in O, O at 0.3 Å, TaO at 1.0 Å, O at 1.2 Å (the cut goes through a plane of O₂, and leaves it partly filled, with O)", "HfZrO₄ ends, before relaxing and in one cell of its face, in O, HfO at 0.7 Å, HfO at 1.1 Å, O₂ at 1.9 Å (the cut goes through a plane of O₂, and leaves it partly filled, with O)", "HfZrO₄'s indices are on its ordered cell's axes, and its (101) is the (-101) face of its parent baddeleyite"], "other_endings": ["in the same DFT with BiTaO₄ ending in O, O at 0.6 Å, O at 0.9 Å, Ta at 1.4 Å (the cut goes through a plane of TaO₂, and leaves it partly filled, with O), which ranks 0.05 J/m² behind: valence offset +0.23 eV, conduction offset +1.39 eV, dipole +0.23 eV and work of separation 1.40 J/m², with a bare ionisation energy of 7.58 eV for BiTaO₄ and Hf–O nearest across (its joined cell's furthest atom, of O, moved 1.31 Å; less sure, for a rearranged joined cell and a rearranged bare slab)", "in the same DFT with HfZrO₄ ending in O, ZrO at 0.7 Å, ZrO at 1.1 Å, O₂ at 1.9 Å (the cut goes through a plane of O₂, and leaves it partly filled, with O), which ranks 0.11 J/m² behind: valence offset −0.02 eV, conduction offset +1.14 eV, dipole −0.21 eV and work of separation 1.55 J/m², with a bare ionisation energy of 7.40 eV for HfZrO₄ and O–Ta nearest across (its joined cell's furthest atom, of O, moved 1.15 Å; less sure, for a rearranged bare slab)", "another pair of endings ties with the first, in this ranking or in the potential's alone, so its values could have come first"], "bonding": "shortest distance across 2.01 Å (O–Ta, the film's atom first); contacts within 1.17 times their covalent radii and 0.7 Å of both atoms' shortest: O–Ta 1.5 per nm² at 2.01 Å, Hf–O 6.2 per nm² at 2.10–2.44 Å, O–Bi 3.1 per nm² at 2.16–2.17 Å", "structure": {"cell_A": [[4.963, 0.0, 0.0], [0.0, 13.036, 0.0], [0.0, 0.0, 56.0]], "symbols": "O O Ta O O Bi Bi O O Ta O O O O Ta O O Bi Bi O O Ta O O O O Ta O O Bi Bi O O Ta O O O O Ta O O Bi Bi O O Ta O O O O Ta O O Bi Bi O O Ta O O O O Ta O O Bi Bi O O Ta O O O O Ta O O Bi Bi O O Ta O O O O Ta O O Bi Bi O O Ta O O O Zr O O Zr O O Hf O O Hf O O Zr O O Zr O O Hf O O Hf O O Zr O O Zr O O Hf O O Hf O O Zr O O Zr O O Hf O O Hf O O Zr O O Zr O O Hf O O Hf O O Zr O O Zr O O Hf O O Hf O O Zr O O Zr O O Hf O O Hf O O Zr O O Zr O O Hf O O Hf O O Zr O O Zr O O Hf O O Hf O O Zr O O Zr O O Hf O O Hf O", "substrate_atoms": 96, "positions_from_the_learned_potential_A": [[2.7, 7.62, 7.1], [1.84, 4.82, 7.22], [1.72, 6.54, 8.08], [4.83, 0.6, 8.75], [0.59, 10.86, 8.36], [3.98, 9.54, 8.72], [1.26, 3.22, 8.45], [0.46, 7.76, 8.92], [0.27, 4.9, 9.31], [0.97, 12.4, 9.46], [2.77, 6.32, 9.61], [2.27, 0.75, 9.67], [2.89, 3.44, 9.79], [2.76, 11.02, 10.14], [3.81, 4.97, 10.61], [0.12, 12.28, 11.12], [4.61, 9.43, 10.85], [1.11, 7.98, 11.24], [3.62, 1.36, 11.06], [4.54, 6.52, 11.6], [4.84, 3.75, 11.72], [3.66, 10.9, 11.9], [2.44, 4.93, 12.13], [2.88, 12.61, 12.41], [2.0, 2.07, 12.46], [2.45, 9.7, 12.74], [1.24, 3.77, 13.07], [0.04, 10.88, 13.32], [0.44, 8.12, 13.43], [3.84, 6.7, 13.76], [1.36, 0.18, 13.76], [0.44, 5.27, 14.09], [0.04, 2.51, 14.2], [1.24, 9.62, 14.45], [2.45, 3.68, 14.75], [2.04, 11.36, 14.98], [2.92, 0.81, 15.08], [2.52, 8.5, 15.3], [3.72, 2.55, 15.61], [4.93, 9.66, 15.86], [4.52, 6.91, 15.97], [1.12, 5.48, 16.3], [3.6, 12.0, 16.3], [4.52, 4.05, 16.63], [4.93, 1.29, 16.74], [3.72, 8.41, 16.99], [2.52, 2.46, 17.29], [2.92, 10.14, 17.52], [2.04, 12.63, 17.62], [2.45, 7.28, 17.84], [1.24, 1.33, 18.15], [0.04, 8.44, 18.4], [0.44, 5.69, 18.51], [3.84, 4.26, 18.84], [1.36, 10.78, 18.84], [0.44, 2.83, 19.17], [0.04, 0.08, 19.28], [1.24, 7.19, 19.53], [2.45, 1.24, 19.83], [2.04, 8.93, 20.06], [2.92, 11.41, 20.16], [2.52, 6.06, 20.38], [3.72, 0.11, 20.69], [4.93, 7.23, 20.94], [4.52, 4.47, 21.05], [1.12, 3.04, 21.38], [3.6, 9.56, 21.38], [4.52, 1.62, 21.71], [4.93, 11.9, 21.82], [3.65, 6.02, 22.07], [2.49, 0.07, 22.36], [3.04, 7.74, 22.67], [2.11, 10.22, 22.69], [2.21, 4.98, 22.9], [1.29, 11.92, 23.18], [4.66, 5.81, 23.7], [0.42, 3.19, 23.62], [3.8, 1.79, 23.87], [1.23, 8.37, 24.03], [0.28, 0.22, 24.23], [4.89, 10.51, 24.0], [1.17, 4.77, 24.6], [2.48, 11.72, 24.93], [1.71, 6.49, 25.19], [2.57, 9.04, 25.51], [2.59, 3.66, 25.3], [3.86, 10.47, 25.53], [0.1, 4.67, 26.45], [4.45, 1.99, 26.04], [1.03, 0.54, 26.37], [3.91, 6.95, 26.3], [4.8, 11.42, 26.89], [4.96, 8.79, 25.94], [3.44, 3.4, 27.06], [2.62, 5.03, 27.59], [2.13, 2.16, 27.68], [2.77, 10.94, 48.9], [3.2, 6.15, 47.98], [2.13, 8.01, 48.0], [4.58, 7.76, 47.79], [3.46, 9.53, 47.61], [4.55, 11.34, 47.2], [1.95, 5.94, 46.5], [1.03, 7.84, 46.22], [2.1, 9.75, 46.03], [4.6, 9.33, 45.63], [0.64, 11.2, 45.47], [4.78, 6.54, 45.12], [2.31, 7.67, 44.54], [3.1, 9.49, 44.02], [2.08, 11.41, 43.87], [4.56, 11.0, 43.59], [3.53, 6.4, 43.47], [4.28, 8.23, 42.9], [1.79, 9.32, 42.46], [1.05, 11.19, 41.95], [2.06, 6.59, 41.8], [4.57, 6.14, 41.5], [0.62, 8.06, 41.34], [4.85, 9.93, 40.84], [2.35, 11.02, 40.39], [3.09, 6.37, 39.86], [2.07, 8.29, 39.71], [4.55, 7.84, 39.42], [3.53, 9.76, 39.28], [4.27, 11.62, 38.74], [1.77, 6.2, 38.29], [1.04, 8.07, 37.79], [2.05, 9.99, 37.64], [4.56, 9.53, 37.33], [0.61, 11.45, 37.18], [4.83, 6.8, 36.68], [2.34, 7.9, 36.23], [3.08, 9.76, 35.69], [2.05, 11.68, 35.55], [4.54, 11.23, 35.26], [3.52, 6.63, 35.11], [4.25, 8.5, 34.58], [1.76, 9.59, 34.13], [1.0, 11.44, 33.61], [2.05, 6.85, 33.47], [4.56, 6.41, 33.17], [0.6, 8.31, 33.03], [4.75, 10.16, 32.53], [2.22, 11.29, 31.96], [3.09, 6.57, 31.48], [2.04, 8.48, 31.41], [4.54, 8.07, 31.09], [3.43, 9.98, 30.9], [4.36, 5.34, 30.33], [1.91, 6.53, 29.78], [0.89, 8.33, 29.53], [1.91, 10.09, 29.3], [4.42, 9.72, 29.1], [0.49, 11.56, 28.92], [0.09, 7.02, 28.14], [2.77, 4.42, 48.9], [3.2, 12.67, 47.98], [2.13, 1.49, 48.0], [4.58, 1.24, 47.79], [3.46, 3.01, 47.61], [4.55, 4.83, 47.2], [1.95, 12.46, 46.5], [1.03, 1.32, 46.22], [2.1, 3.24, 46.03], [4.6, 2.81, 45.63], [0.64, 4.69, 45.47], [4.78, 0.02, 45.12], [2.31, 1.15, 44.54], [3.1, 2.97, 44.02], [2.08, 4.89, 43.87], [4.56, 4.49, 43.59], [3.53, 12.91, 43.47], [4.28, 1.72, 42.9], [1.79, 2.81, 42.46], [1.05, 4.67, 41.95], [2.06, 0.08, 41.8], [4.57, 12.66, 41.5], [0.62, 1.55, 41.34], [4.85, 3.41, 40.84], [2.35, 4.5, 40.39], [3.09, 12.88, 39.86], [2.07, 1.77, 39.71], [4.55, 1.32, 39.42], [3.53, 3.24, 39.28], [4.27, 5.11, 38.74], [1.77, 12.72, 38.29], [1.04, 1.55, 37.79], [2.05, 3.47, 37.64], [4.56, 3.02, 37.33], [0.61, 4.94, 37.18], [4.83, 0.29, 36.68], [2.34, 1.38, 36.23], [3.08, 3.24, 35.69], [2.05, 5.16, 35.55], [4.54, 4.71, 35.26], [3.52, 0.12, 35.11], [4.25, 1.98, 34.58], [1.76, 3.07, 34.13], [1.04, 4.93, 33.61], [2.03, 0.29, 33.49], [4.53, 12.93, 33.15], [0.61, 1.81, 33.01], [4.82, 3.66, 32.52], [2.4, 4.76, 32.09], [3.06, 0.08, 31.54], [2.1, 1.91, 31.45], [4.56, 1.6, 31.0], [3.56, 3.54, 30.87], [4.32, 11.86, 30.49], [1.93, 12.95, 29.77], [1.07, 1.77, 29.5], [1.83, 3.7, 29.74], [4.52, 3.26, 28.75], [0.83, 5.12, 28.67], [0.02, 0.48, 28.28]], "relaxed_positions_A": [[2.7, 7.62, 7.1], [1.84, 4.82, 7.22], [1.72, 6.54, 8.08], [4.83, 0.6, 8.75], [0.59, 10.86, 8.36], [3.98, 9.54, 8.72], [1.26, 3.22, 8.45], [0.46, 7.76, 8.92], [0.27, 4.9, 9.31], [0.97, 12.4, 9.46], [2.77, 6.32, 9.61], [2.27, 0.75, 9.67], [2.89, 3.44, 9.79], [2.76, 11.02, 10.14], [3.81, 4.97, 10.61], [0.12, 12.28, 11.12], [4.61, 9.43, 10.85], [1.11, 7.98, 11.24], [3.62, 1.36, 11.06], [4.54, 6.52, 11.6], [4.84, 3.75, 11.72], [3.66, 10.9, 11.9], [2.44, 4.93, 12.13], [2.88, 12.61, 12.41], [2.0, 2.07, 12.46], [2.45, 9.7, 12.74], [1.24, 3.77, 13.07], [0.04, 10.88, 13.32], [0.44, 8.12, 13.43], [3.84, 6.7, 13.76], [1.36, 0.18, 13.76], [0.44, 5.27, 14.09], [0.04, 2.51, 14.2], [1.24, 9.62, 14.45], [2.45, 3.68, 14.75], [2.04, 11.36, 14.98], [2.92, 0.81, 15.08], [2.52, 8.5, 15.3], [3.72, 2.55, 15.61], [4.93, 9.66, 15.86], [4.52, 6.91, 15.97], [1.12, 5.48, 16.3], [3.6, 12.0, 16.3], [4.52, 4.05, 16.63], [4.93, 1.29, 16.74], [3.72, 8.41, 16.99], [2.52, 2.46, 17.29], [2.92, 10.14, 17.52], [2.04, 12.63, 17.62], [2.45, 7.28, 17.84], [1.24, 1.33, 18.15], [0.04, 8.44, 18.4], [0.44, 5.69, 18.51], [3.84, 4.26, 18.84], [1.36, 10.78, 18.84], [0.44, 2.83, 19.17], [0.04, 0.08, 19.28], [1.24, 7.19, 19.53], [2.45, 1.24, 19.83], [2.04, 8.93, 20.06], [2.92, 11.41, 20.16], [2.52, 6.06, 20.38], [3.72, 0.11, 20.69], [4.93, 7.23, 20.94], [4.52, 4.47, 21.05], [1.12, 3.04, 21.38], [3.6, 9.56, 21.38], [4.52, 1.62, 21.71], [4.93, 11.9, 21.82], [3.65, 6.02, 22.07], [2.49, 0.07, 22.36], [3.04, 7.74, 22.67], [2.11, 10.22, 22.69], [2.22, 4.98, 22.9], [1.29, 11.92, 23.18], [4.66, 5.81, 23.69], [0.42, 3.18, 23.62], [3.8, 1.79, 23.88], [1.24, 8.38, 24.03], [0.28, 0.22, 24.23], [4.88, 10.52, 24.0], [1.17, 4.77, 24.6], [2.48, 11.72, 24.93], [1.7, 6.5, 25.18], [2.58, 9.04, 25.51], [2.59, 3.66, 25.29], [3.87, 10.47, 25.53], [0.1, 4.66, 26.43], [4.44, 1.98, 26.04], [1.02, 0.55, 26.38], [3.92, 6.98, 26.29], [4.81, 11.44, 26.89], [4.98, 8.82, 25.96], [3.45, 3.41, 27.06], [2.62, 5.05, 27.59], [2.12, 2.18, 27.67], [2.77, 10.95, 48.91], [3.2, 6.16, 47.99], [2.14, 8.01, 48.01], [4.59, 7.76, 47.79], [3.46, 9.53, 47.62], [4.56, 11.35, 47.21], [1.95, 5.94, 46.5], [1.03, 7.85, 46.23], [2.11, 9.76, 46.04], [4.6, 9.33, 45.63], [0.64, 11.21, 45.48], [4.78, 6.55, 45.12], [2.31, 7.67, 44.54], [3.11, 9.49, 44.02], [2.09, 11.41, 43.87], [4.57, 11.01, 43.59], [3.53, 6.4, 43.47], [4.28, 8.24, 42.91], [1.79, 9.33, 42.46], [1.05, 11.2, 41.95], [2.06, 6.6, 41.8], [4.58, 6.15, 41.5], [0.62, 8.07, 41.35], [4.85, 9.94, 40.84], [2.36, 11.03, 40.4], [3.09, 6.37, 39.86], [2.07, 8.29, 39.71], [4.56, 7.85, 39.43], [3.54, 9.77, 39.28], [4.27, 11.63, 38.74], [1.78, 6.2, 38.3], [1.04, 8.07, 37.79], [2.05, 9.99, 37.64], [4.57, 9.54, 37.34], [0.61, 11.46, 37.19], [4.84, 6.81, 36.68], [2.35, 7.9, 36.23], [3.08, 9.76, 35.7], [2.06, 11.68, 35.55], [4.55, 11.24, 35.27], [3.52, 6.64, 35.12], [4.26, 8.5, 34.58], [1.77, 9.59, 34.13], [1.0, 11.44, 33.61], [2.05, 6.85, 33.47], [4.56, 6.41, 33.17], [0.6, 8.32, 33.04], [4.75, 10.17, 32.53], [2.21, 11.3, 31.96], [3.09, 6.58, 31.49], [2.04, 8.49, 31.41], [4.54, 8.08, 31.09], [3.43, 9.99, 30.91], [4.36, 5.36, 30.34], [1.9, 6.53, 29.8], [0.89, 8.34, 29.54], [1.93, 10.09, 29.29], [4.43, 9.73, 29.11], [0.5, 11.56, 28.93], [0.1, 7.04, 28.13], [2.77, 4.43, 48.91], [3.2, 12.67, 47.99], [2.14, 1.5, 48.01], [4.59, 1.24, 47.79], [3.46, 3.02, 47.62], [4.56, 4.83, 47.21], [1.95, 12.46, 46.5], [1.03, 1.33, 46.23], [2.11, 3.24, 46.04], [4.6, 2.81, 45.63], [0.64, 4.69, 45.48], [4.78, 0.03, 45.12], [2.31, 1.16, 44.54], [3.11, 2.97, 44.02], [2.09, 4.89, 43.87], [4.57, 4.49, 43.59], [3.53, 12.92, 43.47], [4.28, 1.72, 42.91], [1.79, 2.81, 42.46], [1.05, 4.68, 41.95], [2.06, 0.08, 41.8], [4.58, 12.67, 41.5], [0.62, 1.55, 41.35], [4.85, 3.42, 40.84], [2.36, 4.51, 40.4], [3.09, 12.89, 39.86], [2.07, 1.77, 39.71], [4.56, 1.33, 39.43], [3.54, 3.25, 39.28], [4.27, 5.11, 38.74], [1.78, 12.72, 38.3], [1.04, 1.55, 37.79], [2.05, 3.47, 37.64], [4.57, 3.02, 37.34], [0.61, 4.94, 37.19], [4.84, 0.29, 36.68], [2.35, 1.38, 36.23], [3.08, 3.24, 35.7], [2.06, 5.17, 35.55], [4.55, 4.72, 35.27], [3.52, 0.12, 35.12], [4.26, 1.98, 34.58], [1.77, 3.08, 34.13], [1.04, 4.94, 33.62], [2.03, 0.3, 33.5], [4.54, 12.94, 33.15], [0.61, 1.82, 33.02], [4.83, 3.68, 32.53], [2.4, 4.77, 32.09], [3.07, 0.09, 31.54], [2.1, 1.92, 31.45], [4.57, 1.62, 31.0], [3.56, 3.55, 30.88], [4.33, 11.87, 30.5], [1.94, 12.96, 29.77], [1.07, 1.78, 29.51], [1.83, 3.7, 29.75], [4.52, 3.27, 28.76], [0.83, 5.13, 28.7], [0.02, 0.49, 28.29]], "largest_force_eV_per_A": 0.014}, "notes_on_the_results": {"warnings": ["BiTaO₄'s bare levels, and so the dipole, are those of its partly filled plane, and may be far from a real surface's. So may the line-up, where the crystals hardly bond.", "In the slab of HfZrO₄, the elements' potentials have shifted from the bulk's by amounts that differ by 0.32 eV, and their mean places its edges.", "HfZrO₄'s bare levels, and so the dipole, are those of its partly filled plane, and may be far from a real surface's. So may the line-up, where the crystals hardly bond.", "Alone, the slab of BiTaO₄ has rearranged, moving an atom of O by 1.6 Å. Its bare levels are that slab's, and the work is measured against it."]}, "run_times": ["structure search with the learned potential PET-MAD and D3 (216 atoms): 1,267 s on 16 vCPUs (AMD EPYC).", "r²SCAN+rVV10 potentials and edges of a bulk crystal in our DFT code, 2 runs (12 to 24 atoms): 6 s each on 16 vCPUs (AMD EPYC).", "HSE06 band edges of a bulk crystal in our DFT code (24 atoms): 16 s on 60 vCPUs (AMD EPYC).", "HSE06 band edges of a bulk crystal in our DFT code (12 atoms): 9 s on 16 vCPUs (AMD EPYC).", "r²SCAN+rVV10 relaxation of a slab in our DFT code, 7 runs (96 to 216 atoms): 130 to 2,030 s each on 16 vCPUs (Intel Xeon).", "r²SCAN+rVV10 single point of a slab in our DFT code, 7 runs (96 to 216 atoms): 48 to 275 s each on 16 vCPUs (Intel Xeon)."]}